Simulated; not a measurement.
{"property": "local vibrational modes of a defect", "host": "wurtzite ZnO", "formula": "ZnO", "defect": "Cu on a site of Zn paired with an interstitial H", "symbol": "Cu_Zn–H_i", "charge": "0", "space_group_of_the_host": "P6_3mc", "series": ["Local modes of an interstitial H paired with another defect, in wurtzite ZnO", "Local modes of Cu_Zn–H_i in wurtzite ZnO, by charge", "Local modes of Cu_Zn–H_i(0) across hosts"], "method": "Every value is calculated by DFT, and not measured, in the plane-wave PAW program VASP 6.6.1, and is in the meta-GGA r²SCAN unless it's under another method's name. The cell has 72 sites, on the lattice of r²SCAN in our DFT code, with one mean-value k-point, a cutoff of 500 eV and the PAW files Cu_GW, H_GW, O_GW_new and Zn_GW. Each run began with a rough one in PBEsol. The form and spin that it starts from were the lowest at this charge in HSE06, in a search of many sites, shapes and spins in our DFT code, on an earlier build, in which this charge is stable for some Fermi levels. That leaves out states whose carrier spreads into the host's bands. Such a search misses a lower form in about 4% of cases. r²SCAN relaxed that start, and moved the light atom (H#1) by ±0.02 Å along three axes. The other force constants began as the perfect supercell's in r²SCAN, with guessed springs for new bonds. Those that a local mode needs were then calculated, by further moves along it, until at least 95% of it lay along calculated moves. That analysis is by our own code. To compare methods, the screened hybrid HSE06 and the GGAs PBEsol and RPBE were each set to relax the defect in that cell, and to move it there along the highest of those modes, up to three (only the highest of a degenerate set), allowing for a small change in their shape. All keep that one lattice. Each method's own would change its values. A stretch's anharmonic levels solve Schrödinger's equation on r²SCAN's curve along that mode alone. That leaves out its coupling to bends, rotation and the neighbours' own motion, which matters most for H between two atoms or in a strong hydrogen bond. There is no dispersion term, spin–orbit coupling, temperature or zero-point expansion of the lattice.", "lab_check": "For modes of H, r²SCAN passed a check against 43 measured lines, mostly stretches, in Si, Ge, III–V and II–VI compounds and oxides. Taking the anharmonic fundamental where one is given, it was 3.3% off on average and 12% at worst, and its changes between defects in one host were 15% off, with the right sign in all 61 that were over 3%. Ten of those stretches have only a harmonic value, which was 5% too high on average. With the same anharmonic shifts, HSE06 was about 4% off (mostly too high), PBEsol 6% (mostly too low) and RPBE 3%. Over both H and heavier atoms, 45 isotope shifts were 4.6% off. Most of the measured lines were read in abstracts, reviews and tables, and no mode in a gap of the host's bands was among them.", "known_error": "In 95 defects in oxides, nitrides and other crystals with wide gaps, a cell of about twice this size changed local modes by 0.5% on average and 2.6% at most, but for one that relaxed otherwise. A 2×2×2 k-mesh changed those of about 120 defects by 0.2% on average and 3% at most. Harder PAW files at 950 eV changed 115 defects' modes by 0.5% on average and 7% at most. Moving every atom changed three defects' by at most 0.2%. A mode near a band's edge can count as local in one cell and not in another, and one can be missed if it's weakly localised, above all in a gap, or if it lies mostly on a displaced neighbour. Under 1,000 cm⁻¹ HSE06's values, which come from its forces, are now and then rough. ", "definitions": "A local mode here lies outside the perfect crystal's phonon bands (over 1% above their top, or in a gap and 2.5% clear of them), and has at least 30% of its kinetic energy on the light atoms and their neighbours. The defect's other atoms may have modes of their own, which are given apart, and only where they were calculated and lie over 2% above the bands. The point group is that of the atoms within about 3 Å of the defect, to 0.05 Å. Modes that it makes degenerate are given as one, at their mean, since the cell's shape and its k-points can split them, and can lower the point group too. Wavenumbers are harmonic unless they're called anharmonic, and are for each element's commonest isotope. Whether a mode shows in infrared absorption or Raman scattering isn't calculated. A light atom's force constants and own wavenumbers are with every other atom held, along its three principal axes, and aren't lines of a spectrum. Its quartiles are those of the wavenumbers among which its kinetic energy along that axis is shared once all atoms move. Inside the host's bands these are rough, since they rest mostly on the perfect crystal's force constants, and are no sharp lines. A small v is a vacancy.", "structure_in_r²SCAN": {"shape": "One Cu lies 0.84 Å from a 4-fold site of Zn, with 3 O at 1.85 to 2.31 Å, 1 H at 1.94 Å and 2 Zn at 2.66 to 2.67 Å. One H lies between the sites, with 1 O at 0.99 Å. Those two atoms are 1.94 Å apart.", "point_group": "Cs", "atoms_Å": {"H#1": "0.000 0.000 0.000", "O#2": "-0.784 -0.454 -0.389", "Cu#3": "1.679 0.963 0.006", "O#4": "0.983 0.564 2.178", "Zn#5": "-0.619 -0.359 -2.425"}, "largest_force_left_eV/Å": 0.007}, "electrons_in_r²SCAN": {"net_spin_μB": 0, "least_gap_within_one_spin_at_the_k_point_eV": 1.33, "energies_of_other_net_spins_above_it_unrelaxed_eV": {"2 μB": 1.76}}, "top_of_the_host's_phonon_bands_in_r²SCAN": "584 cm⁻¹, from the force constants of a perfect cell of 140 sites. Those lack the long-range field of the longest longitudinal optical waves, which may lie higher, or in a gap. Without that field a gap among the optical bands can also close, and a mode in it then isn't listed.", "local_modes": [{"r²SCAN_wavenumber_cm⁻¹": 3288, "degeneracy": 1, "lies": "463% above the host's phonon bands", "motion": "It mainly stretches O#2–H#1.", "shares_of_its_kinetic_energy": {"H#1": 0.94, "O#2": 0.06}, "moves_for_a_longest_of_1": {"H#1": "0.79 0.46 0.40", "O#2": "-0.05 -0.03 -0.02"}, "changes_of_bonds_with_those_moves": {"H#1–O#2": 1.06, "H#1–Cu#3": -0.92}, "direction_of_H#1's_move": "66° from the c axis", "isotopes_in_r²SCAN": [{"change": "D in place of H at H#1", "wavenumber_cm⁻¹": 2394, "shift_cm⁻¹": -894.6, "ratio_of_H's_to_D's": 1.374}, {"change": "¹⁸O in place of ¹⁶O at O#2", "wavenumber_cm⁻¹": 3277, "shift_cm⁻¹": -10.7}], "anharmonic_in_r²SCAN": {"fundamental_cm⁻¹": 3023, "change_from_the_harmonic_%": -8.1, "first_overtone_cm⁻¹": 5773, "fundamental_with_D_cm⁻¹": 2254, "ratio_of_H's_to_D's": 1.341, "change_in_O#2–H#1_in_Å_and_energy_in_eV": ["-0.265 2.922", "-0.132 0.478", "0.000 0.000", "0.132 0.233", "0.265 0.667", "0.397 1.103", "0.529 1.501"]}, "by_method_cm⁻¹": {"r²SCAN": 3288, "HSE06": 3506, "PBEsol": 3139, "RPBE": 3237}, "methods'_range_as_%_of_their_mean": 11.1}, {"r²SCAN_wavenumber_cm⁻¹": 802, "degeneracy": 1, "lies": "37% above the host's phonon bands", "motion": "H#1 moves across its bond to O#2: a bend, or wag.", "shares_of_its_kinetic_energy": {"H#1": 0.93, "O#2": 0.05}, "moves_for_a_longest_of_1": {"H#1": "0.49 -0.87 0.02", "O#2": "-0.03 0.05 0.00"}, "direction_of_H#1's_move": "89° from the c axis", "isotopes_in_r²SCAN": [{"change": "D in place of H at H#1", "no_value": "It then mixes with other modes, or no longer counts as local."}, {"change": "¹⁸O in place of ¹⁶O at O#2", "wavenumber_cm⁻¹": 800, "shift_cm⁻¹": -2.3}], "by_method_cm⁻¹": {"r²SCAN": 802, "HSE06": 824, "PBEsol": 806, "RPBE": 819}, "methods'_range_as_%_of_their_mean": 2.7}, {"r²SCAN_wavenumber_cm⁻¹": 765, "degeneracy": 1, "lies": "31% above the host's phonon bands", "motion": "H#1 moves across its bond to O#2: a bend, or wag.", "shares_of_its_kinetic_energy": {"H#1": 0.89, "O#2": 0.08}, "moves_for_a_longest_of_1": {"H#1": "-0.38 -0.19 0.90", "O#2": "0.00 0.00 -0.07"}, "changes_of_bonds_with_those_moves": {"H#1–Cu#3": 0.43}, "direction_of_H#1's_move": "25° from the c axis", "isotopes_in_r²SCAN": [{"change": "D in place of H at H#1", "no_value": "It then mixes with other modes, or no longer counts as local."}, {"change": "¹⁸O in place of ¹⁶O at O#2", "wavenumber_cm⁻¹": 762, "shift_cm⁻¹": -3.3}], "by_method_cm⁻¹": {"r²SCAN": 765, "HSE06": 779, "PBEsol": 762, "RPBE": 782}, "methods'_range_as_%_of_their_mean": 2.7}, {"r²SCAN_wavenumber_cm⁻¹": 333, "degeneracy": 1, "lies": "in the gap between the host's phonon bands, from 269 to 379 cm⁻¹", "motion": "It's mostly a motion of other atoms, with under a tenth of its kinetic energy on H#1.", "shares_of_its_kinetic_energy": {"O#2": 0.66, "Zn#5": 0.11, "H#1": 0.06, "O#4": 0.03, "Cu#3": 0.02}, "moves_for_a_longest_of_1": {"H#1": "-0.39 -0.22 -0.90", "O#2": "-0.54 -0.30 -0.54", "Cu#3": "0.06 0.04 -0.01", "O#4": "-0.01 0.00 -0.16", "Zn#5": "0.04 0.02 0.16"}, "changes_of_bonds_with_those_moves": {"H#1–Cu#3": 0.52}, "isotopes_in_r²SCAN": [{"change": "D in place of H at H#1", "wavenumber_cm⁻¹": 322, "shift_cm⁻¹": -11.1, "ratio_of_H's_to_D's": 1.034}, {"change": "¹⁸O in place of ¹⁶O at O#2", "wavenumber_cm⁻¹": 321, "shift_cm⁻¹": -12.7}]}], "light_atoms_in_r²SCAN": [{"atom": "H#1", "neighbours_Å": {"O#2": 0.986, "Cu#3": 1.936}, "angle_between_them_°": 157, "nearest_N_O_or_F_that_it_faces": "O#4, at 2.45 Å from it and 3.28 Å from O#2, with an angle of 141° at the H", "principal_axes": [{"axis": "-0.79 -0.46 -0.40", "force_constant_eV/Å²": 37.8, "own_wavenumber_cm⁻¹": 3192, "quartiles_cm⁻¹": [3290, 3290, 3290]}, {"axis": "-0.49 0.87 -0.02", "force_constant_eV/Å²": 2.27, "own_wavenumber_cm⁻¹": 782, "quartiles_cm⁻¹": [800, 800, 800]}, {"axis": "-0.36 -0.18 0.92", "force_constant_eV/Å²": 1.99, "own_wavenumber_cm⁻¹": 732, "quartiles_cm⁻¹": [760, 760, 760]}], "harmonic_zero_point_energy_saved_by_D_meV": 83}], "bonds_by_method_Å": {"H#1–O#2": {"r²SCAN": 0.986, "HSE06": 0.975, "PBEsol": 1.002, "RPBE": 0.991}, "H#1···O#4": {"r²SCAN": 2.455, "HSE06": 2.482, "PBEsol": 2.428, "RPBE": 2.245}}, "host_crystal": {"primitive_cell_Å": ["3.2354 0.0000 0.0000", "-1.6177 2.8020 0.0000", "0.0000 0.0000 5.2115"], "supercell_matrices": {"72 sites": [[-1, -3, -1], [1, 3, -1], [3, 0, -1]]}}, "run_times": ["r²SCAN relaxation, force constants and local modes, in VASP, in the small cell (73 atoms): 3,461 s on 16 vCPUs (AMD EPYC).", "HSE06 relaxation and displacements, in VASP, in the small cell (73 atoms): 2,407 s on 32 vCPUs (AMD EPYC).", "PBEsol relaxation and displacements, in VASP, in the small cell (73 atoms): 735 s on 16 vCPUs (AMD EPYC).", "RPBE relaxation and displacements, in VASP, in the small cell (73 atoms): 717 s on 16 vCPUs (AMD EPYC).", "r²SCAN single point at another spin, in VASP, in the small cell (73 atoms): 223 s on 16 vCPUs (AMD EPYC)."]}